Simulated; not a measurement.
{"solid": "Nb2O5", "about": "A crystal that was tested as a rival to conductors in their atomic layer deposition. It may be unstable, or no solid at these temperatures. It was relaxed from 3 structures of databases, of which the lowest goes on, with no shaking. No other forms were searched, so this needn't be the lowest or the usual one.", "method": "Plane-wave PAW DFT, with no Hubbard U or spin–orbit coupling. rev-vdW-DF2 made the structures, and the other functionals are single points on those. Each energy had a search for lower electronic states, and is extrapolated to no smearing. optB88-vdW is close kin to rev-vdW-DF2, so their agreement shows little, and RPBE has no dispersion, which leaves layered and molecular crystals strained or unbound. Every functional's thermal terms come from rev-vdW-DF2's harmonic phonons (by phonopy), at a fixed volume, with no electronic, magnetic or configurational entropy. Melting, sublimation and other changes of phase are ignored.", "lab_check": "This sort of solid hasn't been checked against measurements here.", "formation_in_eV_an_atom": {"from": "solid Nb and O₂ as an ideal gas at 1 bar", "static_energy": {"rev-vdW-DF2": -2.798, "r²SCAN+rVV10": -2.933, "optB88-vdW": -2.905, "RPBE": -2.468}, "agreement_on_that": "The methods agree on the sign, and range over 0.46 eV an atom, or 17% of their mean.", "enthalpy_at_298_K": {"rev-vdW-DF2": -2.786, "r²SCAN+rVV10": -2.921, "optB88-vdW": -2.893, "RPBE": -2.456}, "free_energy_at_200_°C": {"rev-vdW-DF2": -2.468, "r²SCAN+rVV10": -2.603, "optB88-vdW": -2.575, "RPBE": -2.138}, "free_energy_at_300_°C": {"rev-vdW-DF2": -2.403, "r²SCAN+rVV10": -2.538, "optB88-vdW": -2.51, "RPBE": -2.073}, "free_energy_at_400_°C": {"rev-vdW-DF2": -2.338, "r²SCAN+rVV10": -2.473, "optB88-vdW": -2.445, "RPBE": -2.008}}, "in_rev-vdW-DF2": {"space_group": "C2/c (15)", "volume_in_Å³_an_atom": 12.13, "shortest_distances_in_Å": {"Nb–O": 1.81, "O–O": 2.645}, "structure": {"cell": {"a_Å": 6.871, "b_Å": 6.871, "c_Å": 5.579, "alpha": 103.647, "beta": 103.647, "gamma": 41.788}, "fractional_positions": "Nb 0.6186 0.1011 0.2482; Nb 0.8989 0.3814 0.2518; Nb 0.3814 0.8989 0.7518; Nb 0.1011 0.6186 0.7482; O 0.2769 0.1344 0.1284; O 0.8656 0.7231 0.3716; O 0.7231 0.8656 0.8716; O 0.1344 0.2769 0.6284; O 0.1027 0.8973 0.7500; O 0.8973 0.1027 0.2500; O 0.6645 0.5547 0.9722; O 0.4453 0.3355 0.5278; O 0.3355 0.4453 0.0278; O 0.5547 0.6645 0.4722"}, "other_forms": [{"space_group": "C2/m (12)", "higher_by_eV_an_atom": 0.013}, {"space_group": "I4/mmm (139)", "higher_by_eV_an_atom": 0.024}], "phonons": {"atoms_in_the_supercell": 70, "highest_in_cm⁻¹_with_no_LO–TO_splitting": 950, "zero_point_energy_in_eV_an_atom": 0.069, "entropy_at_298_K_in_J/K_a_mole_of_formula_units": 130.4}}, "Kohn–Sham_gap_in_eV_on_the_k-mesh,_which_can_miss_the_band_edges_or_a_crossing": {"rev-vdW-DF2": 2.62, "r²SCAN+rVV10": 3.01, "optB88-vdW": 2.64, "RPBE": 2.65}, "doubts": ["Some of these results are doubtful; see the notes after them."], "notes_on_the_results": {"doubts": ["0.7% of its modes are imaginary, down to 66i cm⁻¹, so either this structure would distort or the supercell or its k-mesh is too small. They count as 50 cm⁻¹, which makes its entropy doubtful."]}, "run_times": ["rev-vdW-DF2 relaxation of a crystal, 3 runs (14 to 56 atoms): 8 to 52 s each on 16 vCPUs (AMD EPYC).", "rev-vdW-DF2 single point, with a search for lower electronic states, 3 runs (14 to 56 atoms): 9 to 121 s each on 16 vCPUs (AMD EPYC).", "r²SCAN+rVV10 single point, with a search for lower electronic states (14 atoms): 14 s on 16 vCPUs (AMD EPYC).", "optB88-vdW single point, with a search for lower electronic states (14 atoms): 7 s on 16 vCPUs (AMD EPYC).", "RPBE single point, with a search for lower electronic states (14 atoms): 6 s on 16 vCPUs (AMD EPYC).", "rev-vdW-DF2 forces for phonopy's finite displacements, in the DFT code (70 atoms): 230 s on 16 vCPUs (AMD EPYC)."]}